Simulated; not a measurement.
{"property": "how strain changes a point defect's energies", "host": "θ-Al2O3", "formula": "Al2O3", "defect": "Hf on a site of Al", "symbol": "Hf_Al", "method": "Plane-wave PAW DFT, in a supercell of 190 sites with one k-point away from Γ, Gaussian smearing of 0.01 eV and no symmetry, at 0 K and without vibrations, dispersion or spin–orbit coupling. Each charge starts from its own lowest site, structure and spin, which a search of many sites, rebonded shapes and random moves had found in r²SCAN and HSE06, without strain and with an older build. HSE06 relaxed the atoms to 0.005 eV/Å without strain, and to 0.01 at each strain of the series. DD-r²SCAN and r²SCAN each moved the atoms again, without strain. Each method has its own lattice and elastic constants, and its cutoff's middle is 510 eV in HSE06, 570 eV in DD-r²SCAN and 570 eV in r²SCAN. DD-r²SCAN is a dielectric-dependent global hybrid on r²SCAN, whose 33.2% of exact exchange is the inverse of r²SCAN's optical permittivity. Each relaxed cell was searched for lower electronic states, with an open shell's net spin held. A strained one starts from the unstrained structure and magnetic order, so another form may come lower under strain. Dipoles come from the stress less the perfect supercell's, averaged over the defect's own symmetry. Charged formation energies have Kumagai and Oba's correction, with r²SCAN's static permittivity and its slope in the strain. Their dipoles take the band edge's own slope, in place of the program's estimated offset.", "known_error": "Against measurements, and as a share of their mean size, HSE06 missed the volumes of 12 dopants in Si, Ge, GaAs and diamond by 20% on average, the pressure shifts of 16 levels in Si, Ge, GaAs and InP by 19%, and the traceless dipoles of 6 defects in Si and diamond by 26%, with every clear sign right. Most of those levels' shifts are largely the band's own. No other host was checked, and so no oxide or nitride.", "definitions": "Strain and stress are positive in tension. The conventional cell's a lies along x and its b in the plane of x and y, and tensors are listed as xx, yy, zz, yz, xz and xy. The elastic dipole is minus the formation energy's slope in the strain, with the atoms' chemical potentials fixed. The relaxation volume is that energy's slope in the pressure, where 1 Å³ is 6.24 meV/GPa. It's the crystal's change of volume at a fixed number of sites. An atom's listed neighbours are only its nearest, and may leave out bonds that are over about a tenth longer. A charged defect's values depend on where its electrons go, and have the Fermi level tied to the valence band's top unless they name the conduction band. Where a strain splits either edge, dipoles and slopes take its mean, while the series takes the highest valence state and the lowest conduction one. Under biaxial strain the crystal is a film on the named plane with a free face, and under uniaxial stress a bar along the named direction with free sides, both by linear elasticity. The values hold only for the printed form and its copies under the host's symmetry. Any form on an unlike site or along an unlike bond wasn't strained, though it can lie close in energy and have slopes of the other sign.", "notes": ["All the methods share a supercell and k-point that needn't have the host's symmetry. Where an unpaired electron has nearly equal orbitals to choose from, that can pick one or turn the dipole."], "host_crystal": {"space_group": "C2/m", "a_b_c_Å": {"HSE06": [11.802, 2.908, 5.615], "DD-r²SCAN": [11.706, 2.886, 5.578], "r²SCAN": [11.809, 2.91, 5.621]}, "β_in_HSE06_degrees": 104.1, "volume_per_atom_Å3": {"HSE06": 9.35, "DD-r²SCAN": 9.14, "r²SCAN": 9.37}, "bulk_modulus_GPa": {"HSE06": 203, "DD-r²SCAN": 219, "r²SCAN": 203}, "elastic_constants_in_HSE06_GPa": {"C11": 295, "C12": 123, "C13": 148, "C15": -30, "C22": 427, "C23": 72, "C25": 16, "C33": 443, "C35": 16, "C44": 81, "C46": 23, "C55": 112, "C66": 132}, "band_gap_eV": {"HSE06": 6.6, "DD-r²SCAN": 8.9, "r²SCAN": 5.57}, "gap_under_pressure_meV_per_GPa": {"HSE06": 45.4, "DD-r²SCAN": 45.2, "r²SCAN": 44.9}, "dipole_to_add_per_unit_charge_for_the_conduction_band_in_HSE06_eV": [8.7, 9.1, 10.5, 0.0, -1.7, 0.0]}, "states": [{"charge": 1, "net_spin_μB": 0, "structure_in_HSE06": {"point_group_within_0.1_Å": "m", "in_words": "One Hf has 6 O at 2.00 to 2.14 Å, and lies on a site of Al, which in the perfect crystal has 6 neighbours at a mean 1.92 Å.", "nearest_atoms_Å": ["Hf 0.00 0.00 0.00", "O -0.37 -1.61 1.13", "O -0.37 1.61 1.13", "O 1.99 0.00 0.29", "O -1.96 0.00 -0.74", "O 0.12 -1.52 -1.49", "O 0.12 1.52 -1.49"]}, "Bader_charges_and_volumes_in_HSE06": "Hf +2.76 e and 9.4 Å³; the perfect host's Al +2.58 e and 3.3 Å³; the perfect host's O -1.72 e and 13.4 Å³", "elastic_dipole_eV": {"HSE06": [12.8, 16.2, 13.5, 0.0, 1.3, 0.0], "DD-r²SCAN": [13.8, 17.5, 14.3, 0.0, 1.4, 0.0], "r²SCAN": [12.5, 16.0, 13.2, 0.0, 1.1, 0.0]}, "relaxation_volume_Å3": {"HSE06": 11.1, "DD-r²SCAN": 11.0, "r²SCAN": 10.8}, "relaxation_volume_with_the_Fermi_level_at_the_conduction_band_Å3": {"HSE06": 18.4, "DD-r²SCAN": 18.3, "r²SCAN": 18.0}, "slopes_of_the_formation_energy": {"meV_per_%_of_biaxial_strain": {"(0 0 1)": {"HSE06": -224, "DD-r²SCAN": -243, "r²SCAN": -221}}, "meV_per_%_of_strain_under_uniaxial_stress": {"[1 0 0]": {"HSE06": -50, "DD-r²SCAN": -55, "r²SCAN": -49}}}}, {"charge": 0, "net_spin_μB": 1, "structure_in_HSE06": {"point_group_within_0.04_Å": "m", "in_words": "One Hf has 4 O at 2.04 to 2.09 Å and 2 O at 2.26 Å, and lies 0.25 Å from a site of Al, which in the perfect crystal has 6 neighbours at a mean 1.92 Å. The host's other largest moves are O by 0.34 Å and O by 0.33 Å. The largest moments, in μB, are 0.45 on Hf.", "nearest_atoms_Å": ["Hf 0.00 0.00 0.00", "O 2.04 0.00 0.16", "O -0.31 -1.78 0.95", "O -0.31 1.78 0.95", "O -1.90 0.00 -0.87", "O 0.19 -1.57 -1.61", "O 0.19 1.57 -1.61"]}, "Bader_charges_and_volumes_in_HSE06": "Hf +2.30 e and 11.6 Å³", "elastic_dipole_eV": {"HSE06": [14.8, 19.2, 11.1, 0.0, 1.7, 0.0], "DD-r²SCAN": [15.6, 20.9, 11.6, 0.0, 1.9, 0.0], "r²SCAN": [14.6, 18.7, 10.7, 0.0, 1.8, 0.0]}, "relaxation_volume_Å3": {"HSE06": 12.0, "DD-r²SCAN": 11.9, "r²SCAN": 11.8}, "slopes_of_the_formation_energy": {"meV_per_%_of_biaxial_strain": {"(0 0 1)": {"HSE06": -287, "DD-r²SCAN": -310, "r²SCAN": -284}}, "meV_per_%_of_strain_under_uniaxial_stress": {"[1 0 0]": {"HSE06": -72, "DD-r²SCAN": -76, "r²SCAN": -73}}}}, {"charge": -1, "net_spin_μB": 0, "structure_in_HSE06": {"point_group_within_0.1_Å": "m", "in_words": "One Hf has 4 O at 2.04 to 2.10 Å, 2 O at 2.34 Å and 2 Al at 2.77 Å, and lies 0.36 Å from a site of Al, which in the perfect crystal has 6 neighbours at a mean 1.92 Å. The host's other largest moves are O by 0.41 Å, O by 0.40 Å and O by 0.36 Å.", "nearest_atoms_Å": ["Hf 0.00 0.00 0.00", "O 0.32 1.84 -0.82", "O 0.33 -1.84 -0.81", "O -2.06 0.00 -0.07", "O 1.87 0.01 0.97", "O -0.23 1.57 1.72", "O -0.23 -1.57 1.72", "Al -0.17 -1.27 -2.46", "Al -0.17 1.27 -2.46", "O -1.30 0.00 -3.10"]}, "Bader_charges_and_volumes_in_HSE06": "Hf +1.56 e and 14.4 Å³", "elastic_dipole_eV": {"HSE06": [17.7, 17.2, 13.7, 0.0, 2.8, 0.0], "DD-r²SCAN": [18.6, 18.2, 14.3, 0.0, 3.1, 0.0], "r²SCAN": [17.8, 17.3, 13.3, 0.0, 2.9, 0.0]}, "relaxation_volume_Å3": {"HSE06": 13.1, "DD-r²SCAN": 12.8, "r²SCAN": 13.0}, "relaxation_volume_with_the_Fermi_level_at_the_conduction_band_Å3": {"HSE06": 5.8, "DD-r²SCAN": 5.5, "r²SCAN": 5.8}, "slopes_of_the_formation_energy": {"meV_per_%_of_biaxial_strain": {"(0 0 1)": {"HSE06": -285, "DD-r²SCAN": -301, "r²SCAN": -290}}, "meV_per_%_of_strain_under_uniaxial_stress": {"[1 0 0]": {"HSE06": -102, "DD-r²SCAN": -108, "r²SCAN": -104}}}}], "levels": [{"transition": "(+1/0)", "above_the_valence_band_eV": {"HSE06": 5.66, "DD-r²SCAN": 6.88, "r²SCAN": 4.76}, "growth_of_its_distance_from_the_valence_band_meV_per_GPa": {"HSE06": 6, "DD-r²SCAN": 5, "r²SCAN": 6}, "growth_of_its_distance_from_the_conduction_band_meV_per_GPa": {"HSE06": 40, "DD-r²SCAN": 40, "r²SCAN": 39}}, {"transition": "(0/-1)", "above_the_valence_band_eV": {"HSE06": 5.83, "DD-r²SCAN": 7.24, "r²SCAN": 5.04}, "growth_of_its_distance_from_the_valence_band_meV_per_GPa": {"HSE06": 7, "DD-r²SCAN": 5, "r²SCAN": 8}, "growth_of_its_distance_from_the_conduction_band_meV_per_GPa": {"HSE06": 39, "DD-r²SCAN": 40, "r²SCAN": 37}}], "agreement_of_the_methods": "Each of the defect's volumes and slopes has 3 methods. Of the 15 that aren't close to zero, they agree on every sign, and their range is a median 5% of the largest size. They agree on the order of the charges' volumes.", "series_in_HSE06": {"hydrostatic_pressure": {"volume_change_%": [-1.5, 0.0, 1.5], "pressure_GPa": [3.14, 0.0, -2.96], "band_gap_eV": [6.74, 6.601, 6.464], "charge_+1": {"change_in_formation_energy_meV": [213, 0, -208], "the_same_at_the_conduction_band_meV": [352, 0, -345], "mean_distance_from_Hf_to_its_6_nearest_O_Å": [2.057, 2.063, 2.069]}, "charge_0": {"change_in_formation_energy_meV": [231, 0, -226], "mean_distance_from_Hf_to_its_6_nearest_O_Å": [2.113, 2.121, 2.128]}, "charge_-1": {"change_in_formation_energy_meV": [249, 0, -247], "mean_distance_from_Hf_to_its_4_nearest_O_Å": [2.057, 2.061, 2.065]}, "(+1/0)_above_the_valence_band_eV": [5.681, 5.663, 5.646], "(0/-1)_above_the_valence_band_eV": [5.848, 5.83, 5.81]}, "biaxial_strain_on_(0 0 1)": {"strain_%": [-2.0, -1.0, 0.0, 1.0, 2.0], "stress_GPa": [-8.42, -4.26, 0.0, 4.25, 8.42], "volume_change_per_unit_strain": 1.5, "band_gap_eV": [6.832, 6.719, 6.601, 6.475, 6.341], "rise_of_the_valence_top_beyond_its_mean_slope_meV": [-4, 0, 0, 0, -1], "charge_+1": {"change_in_formation_energy_meV": [435, 222, 0, -223, -442], "the_same_at_the_conduction_band_meV": [666, 341, 0, -348, -702], "mean_distance_from_Hf_to_its_6_nearest_O_Å": [2.049, 2.056, 2.063, 2.07, 2.077]}, "charge_0": {"change_in_formation_energy_meV": [572, 287, 0, -286, -570], "mean_distance_from_Hf_to_its_6_nearest_O_Å": [2.103, 2.112, 2.121, 2.13, 2.139]}, "charge_-1": {"change_in_formation_energy_meV": [560, 282, 0, -285, -571], "mean_distance_from_Hf_to_its_4_nearest_O_Å": [2.053, 2.056, 2.061, 2.067, 2.074]}, "(+1/0)_above_the_valence_band_eV": [5.801, 5.728, 5.663, 5.6, 5.536], "(0/-1)_above_the_valence_band_eV": [5.818, 5.825, 5.83, 5.832, 5.829]}, "uniaxial_stress_along_[1 0 0]": {"strain_%": [-1.0, 0.0, 1.0], "stress_GPa": [-2.06, 0.0, 2.1], "volume_change_per_unit_strain": 0.44, "band_gap_eV": [6.627, 6.601, 6.574], "charge_+1": {"change_in_formation_energy_meV": [49, 0, -51], "the_same_at_the_conduction_band_meV": [75, 0, -77], "mean_distance_from_Hf_to_its_6_nearest_O_Å": [2.061, 2.063, 2.064]}, "charge_0": {"change_in_formation_energy_meV": [72, 0, -71], "mean_distance_from_Hf_to_its_6_nearest_O_Å": [2.119, 2.121, 2.122]}, "charge_-1": {"change_in_formation_energy_meV": [104, 0, -101], "mean_distance_from_Hf_to_its_4_nearest_O_Å": [2.059, 2.061, 2.063]}, "(+1/0)_above_the_valence_band_eV": [5.686, 5.663, 5.643], "(0/-1)_above_the_valence_band_eV": [5.862, 5.83, 5.801]}}, "run_times": ["HSE06 relaxation and search for lower states of the perfect supercell, in the DFT code (190 atoms): 25 s on one H200.", "HSE06 relaxation and search for lower states, in the DFT code, 3 runs (190 atoms): 26 to 32 s each on one H200.", "HSE06 relaxations and searches for lower states under strain of the perfect supercell, in the DFT code, 3 runs (190 atoms): 43 to 73 s each on one H200.", "HSE06 relaxations and searches for lower states under strain, in the DFT code, 3 runs (190 atoms): 165 to 204 s each on one H200.", "DD-r²SCAN relaxation and search for lower states of the perfect supercell, in the DFT code (190 atoms): 34 s on one H200.", "DD-r²SCAN relaxation and search for lower states, in the DFT code, 2 runs (190 atoms): 36 to 52 s each on one H200.", "DD-r²SCAN relaxation and search for lower states, in the DFT code (190 atoms): 55 s on one H100.", "r²SCAN relaxation and search for lower states of the perfect supercell, in the DFT code (190 atoms): 121 s on 8 vCPUs (AMD EPYC).", "r²SCAN relaxation and search for lower states, in the DFT code, 3 runs (190 atoms): 128 to 233 s each on 8 vCPUs (AMD EPYC)."]}